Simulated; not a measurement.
{"formula": "Y3Ag2Si3", "space_group": "Cmcm", "property": "magnetic ground state among collinear orders", "method": {"name": "r²SCAN", "program": "dft", "known_error": "On metals with no moment on V to Ni or in an f shell in our tests, it told rightly whether a magnet has a net moment or is an antiferromagnet in 4 of 7, gave moments to 7 of 18 that have no magnetic order, and made weak magnets' moments several times too large. Its competing phases and elements may have used any of our builds. Put on one zero, their energies agreed within 0.13 meV per atom in nine of ten, but about one magnetic run in fifty ended in another state."}, "notes": ["The moments are spins alone, and a site's is that within a sphere whose radius is about 0.4 of its atom's shortest bond.", "A label such as Y1 counts that element's sites, in the structure's order.", "The polarisation is averaged over about 0.1 eV.", "r²SCAN can give a metal moments that are too large, or that the real one lacks, and can choose the wrong order."], "caution": "Some of these results are doubtful; see the notes after them.", "values": {"magnetic_order": "ferromagnetic", "kind_of_order_is_decided_in_this_method": false, "net_moment_μB_per_formula_unit": 0.94, "magnetisation_T": 0.067, "site_moments_μB": {"Y1": 0.16, "Y2": 0.09}, "spin_polarisation_at_fermi_level_percent": 21, "list_of_orders": [{"order": "parallel spins", "energy_meV_per_magnetic_atom": 0}, {"order": "spins opposed in all of the Y1–Y1 pairs at 7.65 Å", "energy_meV_per_magnetic_atom": 0.1}, {"order": "spins opposed in half of the Y1–Y1 pairs at 7.65 Å", "energy_meV_per_magnetic_atom": 0.2}, {"order": "no moments", "energy_meV_per_magnetic_atom": 49}]}, "structure": {"cell": {"a": 4.238, "b": 11.011, "c": 14.055}, "sites": [["Y", "4c", 0, 0.1377, 0.25], ["Y", "8f", 0, 0.4255, 0.1179], ["Ag", "8f", 0, 0.2821, 0.5814], ["Si", "4c", 0, 0.8362, 0.25], ["Si", "8f", 0, 0.0926, 0.0437]], "relaxed_in": "r²SCAN", "starting_structure": "a guess, made by putting other elements into a known structure and scaling its cell"}, "ground_state": {"method": "r²SCAN", "program": "dft", "energy_above_hull_meV_per_atom": 43}, "notes_on_the_results": {"notes": ["By their coarse meshes of k-points, the list's energies can be several meV off.", "The crystal's relaxation moved far from the starting structure.", "The magnetic order is undecided, since the lowest states are too close to rank with confidence. One of them has opposed spins and no net moment, and the values are for another.", "This is the lowest state found from 15 collinear starts. The list's distances and energies, per Y, are from rougher runs with fewer k-points, on the structure relaxed from parallel spins. With the full k-points, and relaxed only where that promised a gain, the best other state lies 0.5 meV per Y higher."]}}